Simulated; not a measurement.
{"title": "Diffusion of Co through NbSi₂, as an interstitial", "series": ["Co in silicides, between the sites", "Guests in NbSi₂, between the sites"], "method": "Plane-wave PAW DFT in our DFT code, in a neutral periodic cell of the ideal crystal, of fixed size, at 0 K, with no zero-point energy or spin–orbit coupling. The learned potential PET-OMat-S 1.0 proposed starting structures, and gives none of the values. r²SCAN relaxed them with quicker settings: a 2×2×2 k-mesh, a smearing of 0.2 eV, coarser grids, larger cores for a host's late metals, and plane waves that fade out around 390 eV. r²SCAN's energies are single points at those structures, on a 5×5×5 mesh (interpolated from a coarser one) with that cutoff at 510 eV and a search for lower electronic and magnetic states, and are extrapolated from a smearing of 0.1 eV to none. PBEsol, RPBE and optB86b-vdW gave single points on the coarse mesh, with spin only where r²SCAN has moments and with those structures stretched to each one's own lattice, and take r²SCAN's correction for the mesh.", "search": "The potential found 7 forms and tried 22 paths between them. r²SCAN then made 10 relaxations, screened the saddles that could matter by single points, and made 3 climbing-image elastic bands, from bent starts. No saddle's vibrations were calculated. The search lets the guest push out a host atom that stays near, but adds no other defect to the ideal crystal. This is diffusion through the perfect lattice, while in a real film grain boundaries are often much faster.", "definitions": "The migration barrier is the highest saddle of the lowest path found on which the guest can travel without end, over the defect's lowest form. The highest saddle over the guest's own element is the solution energy plus the barrier. The guest comes from hexagonal close-packed Co, whose atoms' moments, in μB, are 1.8 in r²SCAN, 1.6 in PBEsol, 1.6 in RPBE and 1.6 in optB86b-vdW. A relaxation volume is by how much the defect would swell the crystal at a fixed shape (which the bulk modulus also assumes), and directions are on the conventional cell's three axes.", "known_errors": "Interstitials' barriers in compounds haven't been checked against measurements. In tests, a final mesh 1.6 times as dense moved 9 barriers by 0.01 eV on average (0.4% of their size, and 0.03 eV at most), and 21 vacancies' formation energies by 0.03 eV on average (1.4% of their size, and 0.13 eV at most). Cells of twice the size moved 14 barriers by 0.09 eV on average (3.0% of their size, and 0.39 eV at most), and 12 vacancies' formation energies by 0.07 eV on average (2.3% of their size, and 0.29 eV at most). VASP in our DFT code's place moved 7 barriers by 0.01 eV on average (0.3% of their size, and 0.02 eV at most), and 4 vacancies' formation energies by 0.01 eV on average (0.3% of their size, and 0.02 eV at most). The search can miss a lower path or form. Of 53 routes that a test searched again, twice as hard and with other potentials, 4 ended with a saddle or a resting form over 0.1 eV lower, and 2 with one that much higher, by up to 23% of the barrier. ", "host": {"name": "NbSi₂", "structure": "CrSi₂ type", "space_group": "P6_222 (180)", "r²SCAN lattice constants, Å": [4.795, 4.795, 6.582], "r²SCAN bulk modulus, GPa": 185, "supercell": "162 sites, at least 13.16 Å from their images", "formation energy, eV per atom": {"r²SCAN": -0.53, "PBEsol": -0.66, "RPBE": -0.53, "optB86b-vdW": -0.53}, "r²SCAN mean Bader charges, e": {"Nb": 0.9, "Si": -0.45}, "r²SCAN chemical potentials, in eV from the pure elements'": {"Nb-rich": {"Nb": 0.0, "Si": -0.8}, "Si-rich": {"Nb": -1.6, "Si": 0.0}}}, "values": {"migration barrier, eV": {"r²SCAN": 2.46, "PBEsol": 2.48, "RPBE": 2.35, "optB86b-vdW": 2.43}, "solution energy, eV": {"r²SCAN": 1.14, "PBEsol": 0.96, "RPBE": 1.02, "optB86b-vdW": 0.92}, "highest saddle over the guest's own element, eV": {"r²SCAN": 3.61, "PBEsol": 3.45, "RPBE": 3.37, "optB86b-vdW": 3.34}, "directions": "That barrier is for travel along [1 0 0] or any equivalent.", "migration barrier in all three dimensions, eV": {"r²SCAN": 2.51, "PBEsol": 2.53, "RPBE": 2.41, "optB86b-vdW": 2.47}, "agreement": "r²SCAN, PBEsol, RPBE and optB86b-vdW put the migration barrier from 2.35 to 2.48 eV, a spread of 5% of r²SCAN's value."}, "rates": {"about": "Each is log₁₀ of a rate in s⁻¹, as ν exp(−E/kT) with that functional's energy. ν is 5.9 THz, the frequency in a sine-shaped well of the limiting hop's r²SCAN height, length and mass. That leaves out the entropy and the number of equivalent hops, which can add two or more decades, and an error of 0.1 eV is 0.75 decades at 400 °C.", "one interstitial's passages over the highest saddle": {"100 °C": {"r²SCAN": -20.5, "PBEsol": -20.8, "RPBE": -18.9, "optB86b-vdW": -20.0}, "400 °C": {"r²SCAN": -5.7, "PBEsol": -5.8, "RPBE": -4.8, "optB86b-vdW": -5.4}, "800 °C": {"r²SCAN": 1.2, "PBEsol": 1.1, "RPBE": 1.7, "optB86b-vdW": 1.4}}}, "the lowest form, in r²SCAN": {"form": "The guest lies off the sites, 1.79 Å from the nearest.", "guest's nearest atoms' distances, Å": {"Si": [2.1, 2.1, 2.1, 2.1], "Nb": [2.68, 2.68, 2.68, 2.68]}, "guest's Bader charge, e": -1.83, "guest's Bader volume, Å³": 14.3, "guest's moment, μB": 0.0, "relaxation volume, Å³": 12.5, "atoms around the guest (x y z from it, Å)": "Si -1.48 -0.78 -1.27; Si 1.48 0.78 -1.27; Si -1.48 0.78 1.28; Si 1.48 -0.78 1.27; Nb -1.24 2.11 -1.09; Nb 1.24 -2.11 -1.09; Nb -1.24 -2.11 1.09; Nb 1.24 2.11 1.09; Nb 0.00 0.00 -3.27; Nb 0.00 0.00 3.28"}, "the highest saddle, in r²SCAN": {"on a hop in which": "the guest moves 2.4 Å", "guest's nearest atoms' distances, Å": {"Si": [2.09, 2.18, 2.37, 2.71], "Nb": [2.46, 2.61]}, "guest's moment, μB": 1.03, "relaxation volume, Å³": 14.3, "guest's moment in the other methods, μB": {"PBEsol": 0.0, "RPBE": 0.29, "optB86b-vdW": 0.0}, "atoms around the guest (x y z from it, Å)": "Si -1.55 -0.65 1.25; Si 0.79 0.74 -1.89; Si 1.84 -1.42 0.47; Nb 1.99 1.37 0.46; Nb -1.76 -0.78 -1.77; Si 0.67 -2.02 -1.68; Si -0.54 2.63 0.42; Nb -0.51 -2.85 0.47; Nb -0.51 1.28 2.66; Si -1.70 2.06 -1.74; Si 1.83 -0.08 2.63; Nb -2.94 1.32 0.44; Si -0.27 -1.54 2.89"}, "path": {"about": "Energies here are r²SCAN's with the quicker settings, over form A, which is the lowest with the final ones. These hops can be repeated without end, and each round advances the guest by 4.79 Å along [1 0 0] on average.", "forms": {"A": {"energy, eV": 0.0, "form": "The guest lies off the sites, 1.79 Å from the nearest."}, "B": {"energy, eV": 0.18, "form": "The guest lies off the sites, 1.71 Å from the nearest."}}, "hops": [{"from": "A", "to": "B", "in which": "the guest moves 2.4 Å", "top, eV": 2.46}, {"from": "B", "to": "A", "in which": "the guest moves 2.4 Å", "top, eV": 2.46}]}, "run_times": ["r²SCAN relaxation of the perfect supercell, in our DFT code (162 atoms): 75 s on 16 vCPUs (AMD EPYC).", "r²SCAN single points at the full cutoff, on the fine mesh with a search for lower electronic states, and on the coarse mesh, in our DFT code, 4 runs (162 to 163 atoms): 38 to 61 s each on one H100.", "single points in PBEsol, RPBE, optB86b-vdW, in our DFT code, 2 runs (162 to 163 atoms): 11 to 100 s each on one H100.", "relaxations of a reference crystal or molecule in each functional, in our DFT code, 8 runs (1 to 9 atoms): 6 to 70 s each on 8 vCPUs (AMD EPYC, AMD EPYC 9755).", "a search for forms and paths with the learned potential PET-OMat-S 1.0, which only proposes structures (163 atoms): 652 s on 8 vCPUs (AMD EPYC).", "a stretch of the search for the lowest path, which is many r²SCAN relaxations and elastic bands, in our DFT code (163 atoms): 415 s on one H100."]}